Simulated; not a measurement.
{"property": "wetting of a surface by a metal: the energies of its first pseudomorphic layers", "metal": "V", "substrate": "W(110)", "series": ["Whole layers on W(110), by the metal", "Whole layers of V, by the substrate"], "slab": "The slab was cut from the bulk crystal, and its lowest 2 atoms are held. Its cell has 8 atoms.", "method": "Plane-wave PAW DFT, with a dipole correction, a 17×15 k-mesh and 0.15 eV of Gaussian smearing, from which the energies are extrapolated to none. r²SCAN+rVV10 (cutoff 450 eV) chose the structures. PBEsol (420 eV), rev-vdW-DF2 (420 eV) and RPBE (420 eV) relaxed those again wherever they give a value, with no wider search. Each of these has its own lattice constant. In the DFT code each final energy had a search for lower electronic states with collinear spins, which doesn't try every magnetic order. There is no spin–orbit, zero-point or thermal term, and no vibrations were calculated. The free atom is in each method's lowest state, which needn't be the real atom's.", "search": "Each layer has one atom in the face's smallest cell. It was relaxed from each deep hollow of the best stack so far. Each method then relaxed the best again from a shifted start with no symmetry, while the other places may be saddles. The buried layer began as the first, with its atom and the substrate's top one swapped. The face's smallest cell allows nothing with a longer period, such as a slightly denser or looser layer, a dislocation, a ripple, or an alloy or antiferromagnetic order within a layer, any of which could lie lower. The clean face is unreconstructed too, which favours wetting where the real one reconstructs.", "definitions": "A layer's energy is the best stack's with it less the best without it, for each atom, over the unstrained bulk metal. If the first is negative, a whole layer is lower than large islands on this bare surface, so the metal wets it in equilibrium. If it's positive, this pseudomorphic layer alone doesn't wet.", "known_errors": "This method missed our own mark against measurements. In r²SCAN+rVV10 the first layer's sign gave the observed growth in 29 of 35 pairs, and wrongly said 'wets' in 1 and 'does not wet' in 5, while guessing that metals alone are wetted gets 29. Most of the latter misses are cobalt's. Real growth needn't be in equilibrium, and no nitride or carbide was among those pairs. On twelve of their own faces, metals' layers, which should be zero, were within 0.04 eV of it (about 1% of their cohesive energies). The smallest cell can hold a layer that isn't stable. Growing a stack layer by layer can miss a lower one. ", "doubts": ["Some of these results are doubtful; see the notes after them."], "layers'_energies_over_the_bulk_metal_eV": {"layer 1": {"r²SCAN+rVV10": -0.38, "PBEsol": -0.32, "rev-vdW-DF2": -0.31, "RPBE": -0.33}, "layer 2": {"r²SCAN+rVV10": -0.18, "PBEsol": -0.09, "rev-vdW-DF2": -0.1, "RPBE": -0.09}, "layer 3": {"r²SCAN+rVV10": -0.04, "PBEsol": 0.0, "rev-vdW-DF2": 0.0, "RPBE": 0.0}}, "agreement_on_the_sign": {"layer 1": "all 4 methods agree", "layer 2": "all 4 methods agree", "layer 3": "too close to tell, as a value is within 0.04 eV of zero"}, "first_layer's_change_of_the_surface_energy_J_per_m2": {"r²SCAN+rVV10": -0.85, "PBEsol": -0.72, "rev-vdW-DF2": -0.7, "RPBE": -0.74}, "first_layer's_binding_against_free_atoms_eV": {"r²SCAN+rVV10": 5.29, "PBEsol": 6.29, "rev-vdW-DF2": 5.88, "RPBE": 5.17}, "first_layer_buried_under_the_substrate's_top_layer_over_lying_on_it_eV": {"r²SCAN+rVV10": 0.06, "PBEsol": 0.03, "rev-vdW-DF2": 0.02, "RPBE": 0.04}, "free_atom's_unpaired_electrons": {"r²SCAN+rVV10": 5.0, "PBEsol": 5.0, "rev-vdW-DF2": 5.0, "RPBE": 5.0}, "bulk_metal_cohesive_energy_eV": {"r²SCAN+rVV10": 4.91, "PBEsol": 5.97, "rev-vdW-DF2": 5.56, "RPBE": 4.83}, "in_r²SCAN+rVV10": {"surface_cell_ang": [[2.738, 0.0], [1.825, 2.581]], "bulk_metal": "bcc, with a = 2.975 Å", "principal_strains_of_the_layers_percent": {"against its own bcc (110)": [6.3, 6.3]}, "clean_slab": {"work_function_eV": 4.96}, "with 1 layer": {"neighbours_beneath_from_the_first_layer_up": ["1 W at 2.56 Å and 1 W at 2.57 Å, and straight above W at a depth of 4.26 Å"], "bader_charges_from_the_first_layer_up_e": [0.31], "Hirshfeld_moments_from_the_first_layer_up_muB": [0.78], "top_layer's_d_band_centre_within_-10_to_8_eV_of_the_Fermi_level_eV": 0.64, "work_function_eV": 4.52, "atoms_ang": ["W 0.000 0.000 2.000", "W 0.913 1.291 4.236", "W 0.000 0.000 6.475", "W 0.913 1.291 8.710", "W 0.000 0.000 10.947", "W 0.913 1.291 13.182", "W 0.000 0.000 15.410", "W 0.913 1.292 17.648", "V 1.827 2.584 19.666"]}, "with 2 layers": {"neighbours_beneath_from_the_first_layer_up": ["2 W at 2.66 Å and 2 W at 3.09 Å, and straight above W at a depth of 4.36 Å", "1 V at 2.46 Å and 1 V at 2.47 Å, and straight above W at a depth of 4.03 Å"], "bader_charges_from_the_first_layer_up_e": [0.37, -0.06], "Hirshfeld_moments_from_the_first_layer_up_muB": [-0.4, 1.92], "top_layer's_d_band_centre_within_-10_to_8_eV_of_the_Fermi_level_eV": 0.67, "work_function_eV": 3.7, "atoms_ang": ["W 0.000 0.000 2.000", "W 0.913 1.291 4.236", "W 0.000 0.000 6.476", "W 0.912 1.291 8.710", "W -0.002 0.001 10.950", "W 0.910 1.291 13.184", "W -0.003 0.000 15.418", "W 0.909 1.291 17.638", "V 1.821 2.581 19.773", "V 2.732 3.870 21.666"]}, "with 3 layers": {"neighbours_beneath_from_the_first_layer_up": ["2 W at 2.62 Å and 2 W at 3.06 Å, and straight above W at a depth of 4.32 Å", "2 V at 2.54 Å, and straight above W at a depth of 4.08 Å", "1 V at 2.45 Å and 1 V at 2.46 Å, and straight above V at a depth of 3.86 Å"], "bader_charges_from_the_first_layer_up_e": [0.36, 0.03, -0.06], "Hirshfeld_moments_from_the_first_layer_up_muB": [0.19, -0.48, 2.1], "top_layer's_d_band_centre_within_-10_to_8_eV_of_the_Fermi_level_eV": 0.68, "work_function_eV": 3.71, "atoms_ang": ["W 0.000 0.000 2.000", "W 0.913 1.291 4.236", "W 0.001 0.000 6.476", "W 0.914 1.290 8.710", "W 0.002 -0.001 10.949", "W 0.916 1.289 13.184", "W 0.004 -0.002 15.414", "W 0.917 1.289 17.640", "V 1.830 2.579 19.734", "V 2.744 3.871 21.719", "V 3.658 5.163 23.599"]}, "with the buried layer": {"top_atoms_ang": ["W 0.912 1.294 13.181", "W 0.000 0.003 15.398", "V 0.912 1.294 17.522", "W 1.825 2.585 19.531"]}}, "notes_on_the_results": {"doubts": ["The program questioned the state or energy of the free atom in PBEsol (fractionally_occupied_shell) and the free atom in rev-vdW-DF2 (fractionally_occupied_shell)."]}, "run_times": ["r²SCAN+rVV10 relaxation of a bulk metal in the DFT code, 2 runs (1 atoms): 9 to 10 s each on 8 vCPUs (AMD EPYC).", "r²SCAN+rVV10 relaxation of a clean slab (8 atoms): 81 s on 16 vCPUs (AMD EPYC).", "r²SCAN+rVV10 relaxation of whole layers, with the search for lower states, in the DFT code, 8 runs (9 to 11 atoms): 203 to 937 s each on 8 vCPUs (AMD EPYC).", "r²SCAN+rVV10 relaxation of whole layers from a shifted start, with no symmetry, in the DFT code, 4 runs (9 to 11 atoms): 53 to 216 s each on 8 vCPUs (AMD EPYC).", "PBEsol relaxation of a bulk metal in the DFT code, 2 runs (1 atoms): 8 to 11 s each on 8 vCPUs (AMD EPYC).", "PBEsol relaxation of a clean slab (8 atoms): 12 s on 16 vCPUs (AMD EPYC).", "PBEsol relaxation of whole layers, with the search for lower states, in the DFT code, 4 runs (9 to 11 atoms): 100 to 275 s each on 8 vCPUs (AMD EPYC).", "PBEsol relaxation of whole layers from a shifted start, with no symmetry, in the DFT code, 4 runs (9 to 11 atoms): 39 to 97 s each on 8 vCPUs (AMD EPYC).", "rev-vdW-DF2 relaxation of a bulk metal in the DFT code, 2 runs (1 atoms): 11 to 12 s each on 8 vCPUs (AMD EPYC).", "rev-vdW-DF2 relaxation of a clean slab (8 atoms): 13 s on 16 vCPUs (AMD EPYC).", "rev-vdW-DF2 relaxation of whole layers, with the search for lower states, in the DFT code, 4 runs (9 to 11 atoms): 99 to 263 s each on 8 vCPUs (AMD EPYC).", "rev-vdW-DF2 relaxation of whole layers from a shifted start, with no symmetry, in the DFT code, 4 runs (9 to 11 atoms): 53 to 112 s each on 8 vCPUs (AMD EPYC).", "RPBE relaxation of a bulk metal in the DFT code, 2 runs (1 atoms): 7 to 10 s each on 8 vCPUs (AMD EPYC).", "RPBE relaxation of a clean slab (8 atoms): 15 s on 16 vCPUs (AMD EPYC).", "RPBE relaxation of whole layers, with the search for lower states, in the DFT code, 4 runs (9 to 11 atoms): 100 to 392 s each on 8 vCPUs (AMD EPYC).", "RPBE relaxation of whole layers from a shifted start, with no symmetry, in the DFT code, 4 runs (9 to 11 atoms): 41 to 110 s each on 8 vCPUs (AMD EPYC, Intel Xeon).", "r²SCAN+rVV10 single point of a clean slab, with the search for lower states, in the DFT code (8 atoms): 69 s on 16 vCPUs (AMD EPYC).", "r²SCAN+rVV10 states of a free atom in the DFT code (1 atoms): 68 s on 8 vCPUs (AMD EPYC).", "PBEsol single point of a clean slab, with the search for lower states, in the DFT code (8 atoms): 36 s on 16 vCPUs (AMD EPYC).", "PBEsol states of a free atom in the DFT code (1 atoms): 22 s on 8 vCPUs (AMD EPYC).", "rev-vdW-DF2 single point of a clean slab, with the search for lower states, in the DFT code (8 atoms): 37 s on 16 vCPUs (AMD EPYC).", "rev-vdW-DF2 states of a free atom in the DFT code (1 atoms): 48 s on 8 vCPUs (AMD EPYC).", "RPBE single point of a clean slab, with the search for lower states, in the DFT code (8 atoms): 39 s on 16 vCPUs (AMD EPYC).", "RPBE states of a free atom in the DFT code (1 atoms): 31 s on 8 vCPUs (AMD EPYC)."]}